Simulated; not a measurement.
{"material": "F-43m AlSb(100) on P4/nmm LaSF(001)", "family": "junctions of semiconductors and insulators", "design": {"substrate": "LaSF", "film": "AlSb", "fit": 1}, "method": "One abrupt interface between two stoichiometric slabs in vacuum, at 0 K, with the film strained to the substrate. Each crystal was relaxed beforehand in r²SCAN+rVV10 in VASP. The learned potential PET-MAD ranked its faces and endings, and with D3 chose the arrangement, and but for a ferromagnet set the film's thinning and inner displacements and each slab's far face, which DFT holds as they are. r²SCAN+rVV10 in our DFT code (PAW, 480 eV, dipole correction) relaxed up to 6 Å on each side of the interface, and the same atoms of each slab alone, for up to three pairs of endings. The values are those of the pair with the highest work of separation less what its two cuts cost in the potential. Band edges are those of the unstrained bulk crystals in HSE06, plus any spin–orbit shift from r²SCAN in VASP, lined up by the atoms' potentials in each slab's middle, and followed to the interface along any field there.", "check_against_measurements": {"summary": "The valence offsets were compared with published measurements on 103 pairs, whatever face was measured, and the conduction offsets on 40, many of them derived from measured gaps. They were 0.91 and 0.93 eV off (root mean square). Half of the valence offsets were within 0.38 eV, but 19 missed by over 1 eV, and the worst by 3.9 eV. Sorted afterwards, those with a face that is said to be made neutral by a partly filled plane, or with a warning of a field, did no better than predicting no change, and those with a gap of over 6 eV were about 1.2 eV off. The work and the dipole are unchecked. About a fifth of the library was added after this comparison: most of its magnets, ordered alloys and semimetals, every crystal of over 24 atoms, and those with Pr, Nd or a noble gas.", "properties": {"valence offset": {"bar": "missed, with a mean error in a change of 0.92 eV, against a bar of 0.35 and 1.76 for predicting no change", "least_change_taken_as_resolved": "0.95 eV"}, "conduction offset": {"bar": "missed, with a mean error in a change of 0.70 eV, against a bar of 0.35 and 1.42 for predicting no change", "least_change_taken_as_resolved": "0.95 eV"}}}, "known_limit": "Where a line on other endings gives only their values, their warnings weren't printed. Such an ending may have a field, charge in its bands, next to no gap or rearranged atoms, as about half of those in a test of junctions did. Our DFT code often warns that a k-mesh, which is shifted off Γ, lacks the crystal's symmetry. For 107 bulk crystals with that warning, the HSE06 gaps were within 0.1 eV of VASP's. Its effect on the slabs is untested.", "warnings": ["Nothing tests whether the two crystals would react, or whether this interface could be grown. Other faces, endings or oxygen contents can give very different values."], "caution": "Some of these results are doubtful; see the notes after them.", "substrate": {"formula": "LaSF", "space_group": "P4/nmm", "lattice_lengths_A": [4.039, 4.039, 6.932], "face": "(001)", "cells_in_the_ending": 1, "outer_planes_before_relaxing": "S, La at 0.8 Å, F₂ at 2.4 Å", "hse06_gap_eV": 2.35, "spin_orbit_coupling_included": true, "bare_ionisation_energy_eV": 7.01, "bare_electron_affinity_eV": 4.66}, "film": {"formula": "AlSb", "space_group": "F-43m", "lattice_lengths_A": [6.165, 6.165, 6.165], "face": "(100)", "cells_in_the_ending": 2, "outer_planes_before_relaxing": "Al, Sb₂ at 1.5 Å", "hse06_gap_eV": 1.55, "spin_orbit_coupling_included": true, "bare_ionisation_energy_eV": 5.24, "bare_electron_affinity_eV": 3.68}, "fit": "4 cells of AlSb(100) on 5 of LaSF(001), with [01-1] along [120], in 81.6 Å² and 154 atoms; the film is strained by +3.6% and +3.6% in the plane and −3.8% along its normal", "values": {"valence_offset_eV": 2.22, "conduction_offset_eV": 1.42, "work_of_separation_J_per_m2": 0.48, "shortest_distance_across_A": 2.35, "interface_dipole_eV": 0.44, "alignment": "staggered (type II), with the lower conduction edge in LaSF and the higher valence edge in AlSb"}, "standard_errors": {"valence_offset_eV": 0.2, "conduction_offset_eV": 0.2}, "definitions": {"valence_offset_eV": "The film's valence edge less the substrate's.", "conduction_offset_eV": "The film's conduction edge less the substrate's.", "work_of_separation_J_per_m2": "The energy to part the interface into two relaxed slabs, with the film still strained.", "shortest_distance_across_A": "The shortest distance between an atom of the substrate and one of the film.", "interface_dipole_eV": "How far joining raises the film's levels against the substrate's, from where a common vacuum level puts them.", "standard_errors": "Rough allowances for tied endings, a field in a slab or charge in r²SCAN's bands. They aren't statistical, and leave out the method's own error."}, "search": ["the learned potential PET-MAD, with D3's dispersion, relaxed 32 placings of 2 pairs of endings, and has a work of separation of 0.55 J/m² for this one", "LaSF ends, before relaxing and in one cell of its face, in S, La at 0.8 Å, F₂ at 2.4 Å", "AlSb(100) is made neutral by a partly filled outer plane, and ends, before relaxing and in 2 cells of its face, in Al, Sb₂ at 1.5 Å"], "other_endings": ["in the same DFT with AlSb ending in Sb, Al₂ at 1.5 Å, which ranks 0.31 J/m² behind: valence offset +2.11 eV, conduction offset +1.31 eV, dipole +0.81 eV and work of separation 0.44 J/m²"], "bonding": "shortest distance across 2.35 Å (Al–S, the film's atom first); contacts within 1.17 times their covalent radii and 0.7 Å of both atoms' shortest: Al–S 2.5 per nm² at 2.35–2.36 Å, Sb–La 2.5 per nm² at 3.68 Å", "structure": {"cell_A": [[4.039, 8.077, 0.0], [-8.077, 4.039, 0.0], [0.0, 0.0, 56.0]], "symbols": "S La F F La S S La F F La S S La F F La S S La F F La S S La F F La S S La F F La S S La F F La S S La F F La S S La F F La S S La F F La S S La F F La S S La F F La S S La F F La S S La F F La S S La F F La S Al Sb Sb Al Al Sb Sb Al Al Sb Sb Al Al Sb Sb Al Al Sb Sb Al Al Sb Sb Al Al Sb Sb Al Al Sb Sb Al Al Sb Sb Al Al Sb Sb Al Al Sb Sb Al Al Sb Sb Al Al Sb Sb Al Al Sb Sb Al Al Sb Sb Al Al Sb Sb Al", "substrate_atoms": 90, "positions_from_the_learned_potential_A": [[-2.02, 4.04, 6.64], [-4.03, 6.05, 7.54], [-4.03, 4.03, 9.15], [-2.02, 6.05, 9.15], [-2.02, 4.04, 10.76], [-4.04, 6.06, 11.58], [-2.02, 4.04, 13.69], [-4.04, 6.06, 14.51], [-4.04, 4.04, 16.1], [-2.02, 6.06, 16.1], [-2.02, 4.04, 17.69], [-4.04, 6.06, 18.51], [-2.02, 4.04, 20.62], [-4.02, 6.06, 21.42], [-4.02, 4.09, 23.09], [-2.02, 6.05, 23.22], [-2.05, 3.96, 24.74], [-4.14, 6.09, 25.72], [-2.02, 8.08, 6.64], [-4.03, 10.09, 7.54], [-4.03, 8.07, 9.15], [-2.02, 10.09, 9.15], [-2.02, 8.08, 10.76], [-4.04, 10.1, 11.58], [-2.02, 8.08, 13.69], [-4.04, 10.1, 14.51], [-4.04, 8.08, 16.1], [-2.02, 10.1, 16.1], [-2.02, 8.08, 17.69], [-4.04, 10.1, 18.51], [-2.02, 8.08, 20.62], [-4.03, 10.07, 21.41], [-4.02, 8.0, 23.11], [-1.98, 10.07, 22.99], [-1.98, 8.15, 24.75], [-3.97, 10.15, 25.36], [-6.06, 4.04, 6.64], [0.0, 2.01, 7.54], [-4.03, 12.11, 9.15], [-6.06, 6.05, 9.15], [-6.06, 4.04, 10.76], [-0.0, 2.02, 11.58], [-6.06, 4.04, 13.69], [-0.0, 2.02, 14.51], [0.0, 0.0, 16.1], [-6.06, 6.06, 16.1], [-6.06, 4.04, 17.69], [-0.0, 2.02, 18.51], [-6.06, 4.04, 20.62], [0.0, 2.04, 21.4], [-8.07, 4.04, 22.94], [-6.01, 6.08, 23.06], [-6.1, 4.01, 24.52], [-0.06, 1.98, 25.35], [-6.06, 8.08, 6.64], [0.0, 6.05, 7.54], [0.01, 4.03, 9.15], [2.02, 6.05, 9.15], [-6.06, 8.08, 10.76], [0.0, 6.06, 11.58], [2.02, 4.04, 13.69], [0.0, 6.06, 14.51], [-0.0, 4.04, 16.1], [2.02, 6.06, 16.1], [2.02, 4.04, 17.69], [0.0, 6.06, 18.51], [2.02, 4.04, 20.62], [-0.02, 6.05, 21.42], [-0.0, 4.1, 23.1], [1.99, 6.04, 23.06], [-6.05, 8.08, 24.64], [0.11, 6.01, 25.69], [2.02, 8.08, 6.64], [0.0, 10.09, 7.54], [0.01, 8.07, 9.15], [-2.02, 2.02, 9.15], [2.02, 8.08, 10.76], [0.0, 10.1, 11.58], [2.02, 8.08, 13.69], [0.0, 10.1, 14.51], [-0.0, 8.08, 16.1], [-2.02, 2.02, 16.1], [2.02, 8.08, 17.69], [0.0, 10.1, 18.51], [2.02, 8.08, 20.62], [0.0, 10.1, 21.4], [-0.01, 8.01, 23.09], [-2.05, 2.04, 22.99], [2.07, 8.11, 24.51], [-0.0, 10.09, 25.46], [-1.02, 2.95, 48.75], [-5.96, 3.16, 49.36], [-4.15, 6.78, 49.36], [-4.04, 12.04, 47.83], [-6.06, 8.0, 47.83], [0.98, 1.95, 46.3], [-3.01, 3.95, 46.3], [-1.02, 2.95, 44.82], [-5.06, 4.96, 44.82], [-2.03, 11.02, 43.34], [-4.05, 6.98, 43.34], [-4.05, 12.03, 41.85], [-6.07, 7.99, 41.85], [-7.08, 5.97, 40.37], [-3.04, 3.96, 40.37], [-1.02, 2.95, 38.88], [-5.06, 4.96, 38.88], [-2.03, 11.02, 37.4], [-4.05, 6.98, 37.4], [-4.05, 12.03, 35.92], [-6.07, 7.99, 35.92], [-7.08, 5.97, 34.43], [-3.04, 3.96, 34.43], [-1.02, 2.95, 32.95], [-5.06, 4.96, 32.95], [-2.01, 11.03, 31.45], [-4.02, 6.97, 31.52], [-4.05, 12.0, 29.94], [-6.08, 7.98, 30.08], [0.99, 1.99, 28.52], [-2.65, 3.82, 28.42], [-4.65, 5.35, 27.86], [-3.04, 9.01, 48.75], [0.1, 5.18, 49.36], [1.91, 8.8, 49.36], [-2.03, 5.98, 47.83], [-0.01, 10.02, 47.83], [-1.04, 8.01, 46.3], [-5.02, 10.0, 46.3], [-3.04, 9.0, 44.82], [1.0, 6.98, 44.82], [-0.01, 4.96, 43.34], [2.01, 9.0, 43.34], [-2.03, 5.97, 41.85], [-0.01, 10.01, 41.85], [-1.02, 7.99, 40.37], [-5.06, 10.01, 40.37], [-3.04, 9.0, 38.88], [1.0, 6.98, 38.88], [-0.01, 4.96, 37.4], [2.01, 9.0, 37.4], [-2.03, 5.97, 35.92], [-0.01, 10.01, 35.92], [-1.02, 7.99, 34.43], [-5.06, 10.01, 34.43], [-3.04, 9.0, 32.95], [1.0, 6.98, 32.95], [-0.04, 4.98, 31.52], [2.0, 9.0, 31.45], [-2.02, 5.99, 29.95], [0.0, 10.03, 29.9], [-1.38, 8.18, 28.43], [-5.05, 9.9, 28.51], [0.62, 6.66, 27.85]], "relaxed_positions_A": [[-2.02, 4.04, 6.64], [-4.03, 6.05, 7.54], [-4.03, 4.03, 9.15], [-2.02, 6.05, 9.15], [-2.02, 4.04, 10.76], [-4.04, 6.06, 11.58], [-2.02, 4.04, 13.69], [-4.04, 6.06, 14.51], [-4.04, 4.04, 16.1], [-2.02, 6.06, 16.1], [-2.02, 4.04, 17.69], [-4.04, 6.06, 18.51], [-2.02, 4.04, 20.62], [-4.02, 6.06, 21.43], [-4.02, 4.11, 23.08], [-2.02, 6.06, 23.2], [-2.06, 3.99, 24.75], [-4.13, 6.1, 25.69], [-2.02, 8.08, 6.64], [-4.03, 10.09, 7.54], [-4.03, 8.07, 9.15], [-2.02, 10.09, 9.15], [-2.02, 8.08, 10.76], [-4.04, 10.1, 11.58], [-2.02, 8.08, 13.69], [-4.04, 10.1, 14.51], [-4.04, 8.08, 16.1], [-2.02, 10.1, 16.1], [-2.02, 8.08, 17.69], [-4.04, 10.1, 18.51], [-2.02, 8.08, 20.62], [-4.04, 10.07, 21.44], [-4.03, 8.0, 23.08], [-1.97, 10.07, 22.96], [-1.99, 8.12, 24.76], [-3.98, 10.16, 25.26], [-6.06, 4.04, 6.64], [0.0, 2.01, 7.54], [-4.03, 12.11, 9.15], [-6.06, 6.05, 9.15], [-6.06, 4.04, 10.76], [0.0, 2.02, 11.58], [-6.06, 4.04, 13.69], [0.0, 2.02, 14.51], [0.0, 0.0, 16.1], [-6.06, 6.06, 16.1], [-6.06, 4.04, 17.69], [0.0, 2.02, 18.51], [-6.06, 4.04, 20.62], [-0.0, 2.05, 21.44], [-8.08, 4.04, 22.91], [-6.0, 6.08, 23.03], [-6.09, 4.01, 24.5], [-0.06, 1.98, 25.25], [-6.06, 8.08, 6.64], [0.0, 6.05, 7.54], [0.01, 4.03, 9.15], [2.02, 6.05, 9.15], [-6.06, 8.08, 10.76], [0.0, 6.06, 11.58], [2.02, 4.04, 13.69], [0.0, 6.06, 14.51], [0.0, 4.04, 16.1], [2.02, 6.06, 16.1], [2.02, 4.04, 17.69], [0.0, 6.06, 18.51], [2.02, 4.04, 20.62], [-0.02, 6.06, 21.43], [-0.01, 4.12, 23.07], [1.97, 6.04, 23.03], [-6.05, 8.08, 24.61], [0.1, 6.0, 25.66], [2.02, 8.08, 6.64], [0.0, 10.09, 7.54], [0.01, 8.07, 9.15], [-2.02, 2.02, 9.15], [2.02, 8.08, 10.76], [0.0, 10.1, 11.58], [2.02, 8.08, 13.69], [0.0, 10.1, 14.51], [0.0, 8.08, 16.1], [-2.02, 2.02, 16.1], [2.02, 8.08, 17.69], [0.0, 10.1, 18.51], [2.02, 8.08, 20.62], [-0.0, 10.1, 21.42], [-0.02, 8.0, 23.07], [-2.08, 2.04, 22.96], [2.05, 8.11, 24.48], [-0.0, 10.09, 25.41], [-1.02, 2.95, 48.77], [-5.96, 3.15, 49.38], [-4.14, 6.78, 49.38], [-4.04, 12.04, 47.85], [-6.06, 7.99, 47.85], [0.98, 1.95, 46.32], [-3.0, 3.94, 46.32], [-1.01, 2.94, 44.84], [-5.05, 4.96, 44.84], [-2.02, 11.02, 43.36], [-4.04, 6.98, 43.36], [-4.04, 12.03, 41.87], [-6.06, 7.99, 41.87], [-7.07, 5.97, 40.39], [-3.03, 3.95, 40.39], [-1.01, 2.94, 38.91], [-5.05, 4.96, 38.91], [-2.02, 11.02, 37.42], [-4.04, 6.98, 37.42], [-4.04, 12.03, 35.94], [-6.06, 7.99, 35.94], [-7.07, 5.97, 34.46], [-3.03, 3.95, 34.46], [-1.01, 2.94, 32.97], [-5.05, 4.96, 32.97], [-2.0, 11.02, 31.46], [-4.02, 6.97, 31.52], [-4.04, 12.01, 29.97], [-6.08, 7.98, 30.1], [0.97, 2.01, 28.5], [-2.65, 3.83, 28.37], [-4.66, 5.39, 27.87], [-3.04, 9.01, 48.77], [0.1, 5.17, 49.38], [1.91, 8.8, 49.38], [-2.02, 5.98, 47.85], [-0.0, 10.01, 47.85], [-1.04, 8.01, 46.32], [-5.02, 10.0, 46.32], [-3.03, 9.0, 44.84], [1.01, 6.98, 44.84], [-0.0, 4.96, 43.36], [2.01, 9.0, 43.36], [-2.02, 5.97, 41.87], [-0.0, 10.01, 41.87], [-1.01, 7.99, 40.39], [-5.05, 10.01, 40.39], [-3.03, 9.0, 38.91], [1.01, 6.98, 38.91], [-0.0, 4.96, 37.42], [2.01, 9.0, 37.42], [-2.02, 5.97, 35.94], [-0.0, 10.01, 35.94], [-1.01, 7.99, 34.46], [-5.05, 10.01, 34.46], [-3.03, 9.0, 32.97], [1.01, 6.98, 32.97], [-0.04, 4.97, 31.52], [2.0, 9.0, 31.45], [-2.02, 5.99, 29.96], [0.01, 10.03, 29.9], [-1.38, 8.17, 28.38], [-5.04, 9.88, 28.49], [0.62, 6.6, 27.87]], "largest_force_eV_per_A": 0.023}, "notes_on_the_results": {"warnings": ["Alone, the slab of AlSb has states deep in its gap, as a face that isn't fully reconstructed does. Its bare levels, the dipole and the work may therefore be far from a real surface's.", "In r²SCAN's narrower gaps the two crystals' bands overlap, so charge that passes between them may make the offsets too small."]}, "run_times": ["structure search with the learned potential PET-MAD and D3 (154 atoms): 265 s on 16 vCPUs (AMD EPYC).", "r²SCAN+rVV10 potentials and edges of a bulk crystal in our DFT code, 2 runs (2 to 6 atoms): 8 to 9 s each on 16 vCPUs (AMD EPYC, Intel Xeon).", "HSE06 band edges of a bulk crystal in our DFT code, 2 runs (2 to 6 atoms): 15 to 19 s each on 16 vCPUs (AMD EPYC, Intel Xeon).", "r²SCAN+rVV10 relaxation of a slab in our DFT code, 5 runs (64 to 154 atoms): 43 to 362 s each on 16 vCPUs (AMD EPYC, Intel Xeon).", "r²SCAN+rVV10 single point of a slab in our DFT code, 5 runs (64 to 154 atoms): 53 to 780 s each on 16 vCPUs (AMD EPYC, Intel Xeon)."]}